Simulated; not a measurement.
{"series": "Wet etching by two HF, with 3 further water molecules: Si(GeH₃)–GeH₃, with H or OH on the centre", "what_changes": "the number of OH groups on the centre", "about": "These values are gathered from the members' own records, and the series may have further members that aren't given here. A pair of members is compared in the methods that have both. The methods disagree on it if two put it in opposite orders, each by more than any stated margin, and it's otherwise too close to tell if one is within that margin. Signs are counted likewise. A percentage is null where the mean size is within the margin. Agreement between methods doesn't show that they're right.", "quantities": [{"quantity": "the free-energy barrier at 25 °C, in kJ/mol, as the largest rise from the separate reactants, their complex or an intermediate", "methods_and_checks": ["Each cluster is a free molecule, whose name gives the bond that breaks after a dash, or as atoms 1 and 2 of its SMILES, and one step's rate isn't a film's etch rate. The functionals' values are def2-TZVPD single points by PySCF 2.15.1, in SMD water unless another continuum is named, on B3LYP-D4's structures, which a learned potential proposed, and with B3LYP-D4's vibrations. Any CCSD(T) is Psi4 1.11's DLPNO, with MP2's correction to the basis limit and ωB97M-V's solvation. The separate reactants are the cluster alone, and the etchant with its waters, each at 1 mol/L but for water, which is pure. Every method's barrier is along the path whose top is the lowest found by ωB97M-V, though it may start from a minimum beside that path, and every method's highest free energy is on that same path, which needn't be the lowest by the other methods. These calculations missed their check against measurements. ωB97M-V's barriers are 13 kJ/mol (17%) off on average for molecules in water, and order 49 of 53 clearly different pairs rightly, but its differences are about as far off as the measured ones are large. Against films' etch rates it's 27 kJ/mol (30%) off for Si, Ge and their compounds, and 44 (54%) too low for metals' oxides. It orders only 24 of 35 clear pairs of films rightly, and wrongly makes nitride faster than silica in dilute HF, and Ge slower than Si in H₂O₂.", "The etchant's parts start together, and the cost of bringing them together from a dilute bath is left out."], "members": [{"member": "SiH₂(GeH₃)–GeH₃", "note": "Direct. Its zero leaves out the coming together of HF and HF from a dilute bath, whose free energy is +4 kJ/mol by ωB97M-V at 1 mol/L, from three waters round each.", "ωB97M-V": 106.5, "PBE0-D3(BJ)": 115.2, "r²SCAN-D4": 106.8, "LC-ωPBE-D3(BJ)": 123.8, "ωB97M-V in C-PCM": 121.9}, {"member": "Si(GeH₃)(OH)₂–GeH₃", "note": "Associative. Its zero leaves out the coming together of HF and HF from a dilute bath, whose free energy is +4 kJ/mol by ωB97M-V at 1 mol/L, from three waters round each.", "ωB97M-V": 63.1, "PBE0-D3(BJ)": 67.6, "r²SCAN-D4": 58.6, "LC-ωPBE-D3(BJ)": 86.0, "ωB97M-V in C-PCM": 72.0}], "agreement": {"margin": 4.0, "all methods": {"on_each_member's_sign": {"agree": 2, "disagree": 0}, "on_each_pair's_order": {"agree": 1, "disagree": 0}}, "PBE0-D3(BJ) against ωB97M-V": {"on_each_member's_sign": {"agree": 2, "disagree": 0}, "on_each_pair's_order": {"agree": 1, "disagree": 0}, "mean_difference": 6.6, "mean_absolute_difference_as_percent_of_the_mean_size": 7.8, "mean_absolute_difference_in_changes_between_members_as_percent_of_their_mean_size": 9.7}, "r²SCAN-D4 against ωB97M-V": {"on_each_member's_sign": {"agree": 2, "disagree": 0}, "on_each_pair's_order": {"agree": 1, "disagree": 0}, "mean_difference": -2.1, "mean_absolute_difference_as_percent_of_the_mean_size": 2.8, "mean_absolute_difference_in_changes_between_members_as_percent_of_their_mean_size": 11.1}, "LC-ωPBE-D3(BJ) against ωB97M-V": {"on_each_member's_sign": {"agree": 2, "disagree": 0}, "on_each_pair's_order": {"agree": 1, "disagree": 0}, "mean_difference": 20.1, "mean_absolute_difference_as_percent_of_the_mean_size": 23.7, "mean_absolute_difference_in_changes_between_members_as_percent_of_their_mean_size": 12.9}, "ωB97M-V in C-PCM against ωB97M-V": {"on_each_member's_sign": {"agree": 2, "disagree": 0}, "on_each_pair's_order": {"agree": 1, "disagree": 0}, "mean_difference": 12.2, "mean_absolute_difference_as_percent_of_the_mean_size": 14.3, "mean_absolute_difference_in_changes_between_members_as_percent_of_their_mean_size": 15.0}}}, {"quantity": "the path's highest free energy above the separate reactants at 25 °C, in kJ/mol", "methods_and_checks": ["Each cluster is a free molecule, whose name gives the bond that breaks after a dash, or as atoms 1 and 2 of its SMILES, and one step's rate isn't a film's etch rate. The functionals' values are def2-TZVPD single points by PySCF 2.15.1, in SMD water unless another continuum is named, on B3LYP-D4's structures, which a learned potential proposed, and with B3LYP-D4's vibrations. Any CCSD(T) is Psi4 1.11's DLPNO, with MP2's correction to the basis limit and ωB97M-V's solvation. The separate reactants are the cluster alone, and the etchant with its waters, each at 1 mol/L but for water, which is pure. Every method's barrier is along the path whose top is the lowest found by ωB97M-V, though it may start from a minimum beside that path, and every method's highest free energy is on that same path, which needn't be the lowest by the other methods. These calculations missed their check against measurements. ωB97M-V's barriers are 13 kJ/mol (17%) off on average for molecules in water, and order 49 of 53 clearly different pairs rightly, but its differences are about as far off as the measured ones are large. Against films' etch rates it's 27 kJ/mol (30%) off for Si, Ge and their compounds, and 44 (54%) too low for metals' oxides. It orders only 24 of 35 clear pairs of films rightly, and wrongly makes nitride faster than silica in dilute HF, and Ge slower than Si in H₂O₂.", "The etchant's parts start together, and the cost of bringing them together from a dilute bath is left out."], "members": [{"member": "SiH₂(GeH₃)–GeH₃", "ωB97M-V": 106.5, "PBE0-D3(BJ)": 115.2, "r²SCAN-D4": 106.8, "LC-ωPBE-D3(BJ)": 123.8, "ωB97M-V in C-PCM": 121.9}, {"member": "Si(GeH₃)(OH)₂–GeH₃", "ωB97M-V": 63.1, "PBE0-D3(BJ)": 67.6, "r²SCAN-D4": 58.6, "LC-ωPBE-D3(BJ)": 86.0, "ωB97M-V in C-PCM": 72.0}], "agreement": {"margin": 4.0, "all methods": {"on_each_member's_sign": {"agree": 2, "disagree": 0}, "on_each_pair's_order": {"agree": 1, "disagree": 0}}, "PBE0-D3(BJ) against ωB97M-V": {"on_each_member's_sign": {"agree": 2, "disagree": 0}, "on_each_pair's_order": {"agree": 1, "disagree": 0}, "mean_difference": 6.6, "mean_absolute_difference_as_percent_of_the_mean_size": 7.8, "mean_absolute_difference_in_changes_between_members_as_percent_of_their_mean_size": 9.7}, "r²SCAN-D4 against ωB97M-V": {"on_each_member's_sign": {"agree": 2, "disagree": 0}, "on_each_pair's_order": {"agree": 1, "disagree": 0}, "mean_difference": -2.1, "mean_absolute_difference_as_percent_of_the_mean_size": 2.8, "mean_absolute_difference_in_changes_between_members_as_percent_of_their_mean_size": 11.1}, "LC-ωPBE-D3(BJ) against ωB97M-V": {"on_each_member's_sign": {"agree": 2, "disagree": 0}, "on_each_pair's_order": {"agree": 1, "disagree": 0}, "mean_difference": 20.1, "mean_absolute_difference_as_percent_of_the_mean_size": 23.7, "mean_absolute_difference_in_changes_between_members_as_percent_of_their_mean_size": 12.9}, "ωB97M-V in C-PCM against ωB97M-V": {"on_each_member's_sign": {"agree": 2, "disagree": 0}, "on_each_pair's_order": {"agree": 1, "disagree": 0}, "mean_difference": 12.2, "mean_absolute_difference_as_percent_of_the_mean_size": 14.3, "mean_absolute_difference_in_changes_between_members_as_percent_of_their_mean_size": 15.0}}}]}